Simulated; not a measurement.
{"material": "P6₃/mmc Cr₂AlC(0001) on Pnma BaBr₂(001)", "family": "metals on semiconductors and insulators", "design": {"substrate": "BaBr2", "film": "Cr2AlC", "fit": 1}, "method": "One abrupt interface between two stoichiometric slabs in vacuum, at 0 K, with the film strained to the substrate. Indices are on the axes of each space group's standard setting. Each crystal was relaxed beforehand in r²SCAN+rVV10 in VASP. The learned potential PET-MAD ranked its faces and endings, and with D3 chose the arrangement, and but for magnetic metals and some other magnets set the film's thinning and inner displacements and each slab's far face, which DFT holds as they are. r²SCAN+rVV10 in our DFT code (PAW, 480 eV, dipole correction) relaxed up to 6 Å on each side of the interface, and the same atoms of each slab alone, for up to three pairs of endings. The values are those of the pair with the highest work of separation less the cost of its two cuts, which is the potential's less what the bare slabs gain in DFT. Band edges are those of the unstrained bulk crystals in HSE06, plus any spin–orbit shift from r²SCAN in VASP, lined up by the atoms' potentials in each slab's middle, and followed to the interface along any field there.", "check_against_measurements": {"summary": "The barriers were compared with published measurements on 249 pairs, whatever face was measured and with a pair's two barriers related by its measured gap, and were 0.45 eV off for electrons and 0.53 for holes (root mean square), with the largest misses on wide gaps. Their differences between two substrates under one metal beat predicting none, though for electrons only narrowly without the gaps of over 5 eV, but those between two metals on one substrate didn't: they were 0.44 eV off against 0.38, though 70% of those measured at 0.2 eV or more had the right sign. The works were compared with those of 62 pairs, mostly from liquid drops on ceramics or glass and then raised by 28% (the median by which the solid metals' calculated surface energies exceed their liquids' measured surface tensions), and were 0.76 J/m² too high on average, most of all on nitrides, SiC and diamond, and their differences were worse than predicting none (1.04 against 0.54 J/m²). The dipole is unchecked. Where two metals' barriers were calculated to differ by 0.65 eV or more, the measured difference was typically a third of that, so a ranking of metals is the calculation's, and may not hold in real contacts. The 25 electron barriers that were calculated at 0.6 eV or less, with 1.5 eV or more for holes, were 0.5 eV too low on average. About a fifth of the library was added after this comparison: most of its magnets, ordered alloys and semimetals, every crystal of over 24 atoms, and those with Pr, Nd or a noble gas. Eleven electron barriers with those metals, seven of them Cr's, were then 0.77 eV off, or 0.43 without Cr on BN, which was 2.2 eV too low. Three more were stopped unfinished.", "properties": {"electron barrier": {"bar": "missed, with an error in a change of substrate of 0.63 eV, against a bar of 0.40 and 1.31 for predicting no change", "least_change_taken_as_resolved": "0.65 eV"}, "hole barrier": {"bar": "missed, with an error in a change of substrate of 0.80 eV, against a bar of 0.40 and 1.71 for predicting no change", "least_change_taken_as_resolved": "0.8 eV"}}, "failed": {"a barrier's change between two metals on one substrate": "an error of 0.44 eV, against a bar of 0.40 and 0.38 for predicting no change", "work of separation": "an error in a change of 1.04 J/m², against a bar of 0.45 and 0.54 for predicting no change"}}, "known_limit": "Against measurements of liquid metals on crystals with a gap, this method's works of separation did worse than predicting no change. They are those of ideal, clean faces, and can be many times the measured ones, above all on diamond, SiC and nitrides.", "warnings": ["Cr₂AlC is taken to have no magnetic order, and so has no spin here, whether or not r²SCAN would give it a moment.", "Nothing tests how far the two crystals would react in time, or whether this interface could be grown. Other faces, endings or oxygen contents can give very different values."], "substrate": {"formula": "BaBr2", "space_group": "Pnma", "lattice_lengths_A": [8.241, 4.939, 9.924], "face": "(001)", "cells_in_the_ending": 1, "outer_planes_before_relaxing": "Br, Ba at 0.5 Å, Br at 1.0 Å, Br at 2.4 Å", "on_the_relaxed_bare_face": "each element's outermost atom lies at a depth of 0.0 Å for Br and 0.8 Å for Ba", "hse06_gap_eV": 5.19, "r2scan_rvv10_gap_without_spin_orbit_coupling_eV": 4.68, "spin_orbit_coupling_included": true, "bare_ionisation_energy_eV": 6.63, "bare_electron_affinity_eV": 1.44}, "film": {"formula": "Cr2AlC", "space_group": "P6_3/mmc", "lattice_lengths_A": [2.824, 2.824, 12.603], "face": "(0001)", "cells_in_the_ending": 1, "outer_planes_before_relaxing": "Cr, C at 1.1 Å, Cr at 2.1 Å", "on_the_relaxed_bare_face": "each element's outermost atom lies at a depth of 0.0 Å for Cr, 1.0 Å for C and 4.2 Å for Al", "note": "The lattice lengths are the unstrained crystal's, and the bare levels the strained film's.", "bare_work_function_eV": 4.75}, "fit": "6 cells of Cr₂AlC(0001) on 1 of BaBr₂(001), with [1-100] along [010], in 40.7 Å² and 72 atoms; the film is strained by +1.0% and −2.7% in the plane and +0.4% along its normal", "values": {"electron_barrier_eV": 1.22, "hole_barrier_eV": 3.97, "work_of_separation_J_per_m2": 0.89, "shortest_distance_across_A": 2.58, "interface_dipole_eV": 2.09}, "standard_errors": {}, "definitions": {"electron_barrier_eV": "The substrate's conduction edge less the Fermi level.", "hole_barrier_eV": "The Fermi level less the substrate's valence edge.", "work_of_separation_J_per_m2": "The energy to part the interface into two relaxed slabs, with the film still strained.", "shortest_distance_across_A": "The shortest distance between an atom of the substrate and one of the film.", "interface_dipole_eV": "How far joining raises the film's levels against the substrate's, from where a common vacuum level puts them."}, "search": ["the learned potential PET-MAD, with D3's dispersion, relaxed 32 placings of 2 pairs of endings, and has a work of separation of 0.72 J/m² for this one", "BaBr₂ ends, before relaxing and in one cell of its face, in Br, Ba at 0.5 Å, Br at 1.0 Å, Br at 2.4 Å", "Cr₂AlC ends, before relaxing and in one cell of its face, in Cr, C at 1.1 Å, Cr at 2.1 Å"], "other_endings": ["in the same DFT with Cr₂AlC ending in Al, Cr at 2.1 Å, which ranks 0.47 J/m² behind: electron barrier 2.19 eV, hole barrier 3.00 eV, dipole +0.89 eV and work of separation 0.36 J/m², with a bare work function of 4.52 eV for Cr₂AlC and Al–Br nearest across (its joined cell's furthest atom, of Br, moved 0.24 Å)"], "bonding": "shortest distance across 2.58 Å (Cr–Br, the film's atom first); contacts within 1.17 times their covalent radii and 0.7 Å of both atoms' shortest: Cr–Br 9.8 per nm² at 2.58–2.83 Å, Cr–Ba 2.5 per nm² at 3.02 Å", "structure": {"cell_A": [[4.939, 0.0, 0.0], [0.0, 8.241, 0.0], [0.0, 0.0, 44.8]], "symbols": "Br Ba Br Br Ba Br Br Ba Br Br Ba Br Br Ba Br Br Ba Br Br Ba Br Br Ba Br Al Cr C Cr Al Cr C Cr Al Cr C Cr Al Cr C Cr Al Cr C Cr Al Cr C Cr Al Cr C Cr Al Cr C Cr Al Cr C Cr Al Cr C Cr Al Cr C Cr Al Cr C Cr", "substrate_atoms": 24, "positions_from_the_learned_potential_A": [[3.7, 8.11, 6.85], [1.23, 6.22, 7.61], [1.23, 2.95, 7.62], [3.7, 5.21, 9.31], [3.69, 2.0, 9.59], [1.23, 8.0, 10.29], [1.23, 3.89, 11.84], [3.7, 6.17, 12.35], [3.7, 1.19, 12.84], [1.23, 7.06, 14.22], [1.23, 2.07, 14.71], [3.7, 4.35, 15.22], [3.7, 0.23, 16.8], [1.23, 6.19, 17.31], [1.23, 2.94, 17.8], [3.7, 5.31, 19.18], [3.7, 2.05, 19.67], [1.23, 8.01, 20.18], [1.26, 4.07, 21.86], [3.71, 6.25, 22.24], [3.72, 1.14, 22.71], [1.18, 7.01, 24.58], [1.26, 1.99, 24.43], [3.99, 4.36, 25.22], [1.67, 0.33, 37.95], [0.84, 1.7, 35.77], [0.01, 0.33, 34.7], [1.64, 0.33, 33.61], [0.82, 1.7, 31.51], [1.66, 0.28, 29.42], [0.01, 0.32, 28.35], [0.84, 1.69, 27.37], [1.67, 3.07, 37.95], [0.84, 4.45, 35.77], [0.01, 3.07, 34.7], [1.64, 3.07, 33.61], [0.8, 4.46, 31.5], [1.67, 3.1, 29.43], [0.0, 3.07, 28.39], [0.76, 4.38, 27.26], [4.14, 1.7, 37.95], [3.31, 3.07, 35.77], [2.48, 1.7, 34.7], [4.11, 1.7, 33.61], [3.28, 3.08, 31.51], [4.11, 1.7, 29.45], [2.48, 1.7, 28.39], [3.32, 3.03, 27.27], [1.67, 5.82, 37.95], [0.84, 7.19, 35.77], [0.01, 5.82, 34.7], [1.64, 5.82, 33.61], [0.8, 7.19, 31.5], [1.64, 5.84, 29.34], [0.02, 5.84, 28.25], [0.85, 7.27, 27.18], [4.14, 4.45, 37.95], [3.31, 5.82, 35.77], [2.48, 4.45, 34.7], [4.11, 4.45, 33.61], [3.26, 5.82, 31.49], [4.1, 4.47, 29.39], [2.45, 4.44, 28.27], [3.33, 5.79, 27.24], [4.14, 7.19, 37.95], [3.31, 0.33, 35.77], [2.48, 7.19, 34.7], [4.11, 7.19, 33.61], [3.28, 0.31, 31.51], [4.11, 7.18, 29.38], [2.49, 7.21, 28.23], [3.33, 0.41, 27.28]], "relaxed_positions_A": [[3.7, 8.11, 6.85], [1.23, 6.22, 7.61], [1.23, 2.95, 7.62], [3.7, 5.21, 9.31], [3.69, 2.0, 9.59], [1.23, 8.0, 10.29], [1.23, 3.89, 11.84], [3.7, 6.17, 12.35], [3.7, 1.19, 12.84], [1.23, 7.06, 14.22], [1.23, 2.07, 14.71], [3.7, 4.35, 15.22], [3.7, 0.23, 16.8], [1.23, 6.19, 17.31], [1.23, 2.94, 17.8], [3.7, 5.31, 19.18], [3.7, 2.05, 19.67], [1.23, 8.01, 20.18], [1.26, 3.97, 21.75], [3.71, 6.21, 22.34], [3.72, 1.14, 22.69], [1.22, 6.98, 24.47], [1.27, 2.01, 24.46], [3.99, 4.33, 25.24], [1.65, 0.25, 37.97], [0.82, 1.62, 35.79], [-0.01, 0.25, 34.72], [1.62, 0.25, 33.63], [0.79, 1.61, 31.55], [1.64, 0.21, 29.46], [-0.03, 0.22, 28.4], [0.8, 1.6, 27.42], [1.65, 2.99, 37.97], [0.82, 4.37, 35.79], [-0.01, 2.99, 34.72], [1.62, 2.99, 33.63], [0.78, 4.38, 31.54], [1.64, 3.01, 29.48], [-0.03, 2.99, 28.43], [0.73, 4.32, 27.34], [4.12, 1.62, 37.97], [3.29, 2.99, 35.79], [2.46, 1.62, 34.72], [4.09, 1.62, 33.63], [3.25, 3.0, 31.56], [4.09, 1.61, 29.49], [2.46, 1.63, 28.4], [3.31, 2.98, 27.33], [1.65, 5.74, 37.97], [0.82, 7.11, 35.79], [-0.01, 5.74, 34.72], [1.62, 5.74, 33.63], [0.77, 7.1, 31.54], [1.63, 5.75, 29.41], [-0.02, 5.75, 28.33], [0.81, 7.15, 27.27], [4.12, 4.37, 37.97], [3.29, 5.74, 35.79], [2.46, 4.37, 34.72], [4.09, 4.37, 33.63], [3.23, 5.74, 31.55], [4.08, 4.38, 29.47], [2.42, 4.36, 28.33], [3.3, 5.69, 27.32], [4.12, 7.12, 37.97], [3.29, 0.25, 35.79], [2.46, 7.11, 34.72], [4.09, 7.11, 33.63], [3.25, 0.23, 31.55], [4.08, 7.09, 29.44], [2.46, 7.11, 28.28], [3.3, 0.3, 27.34]], "largest_force_eV_per_A": 0.071}, "run_times": ["structure search with the learned potential PET-MAD and D3 (72 atoms): 100 s on 16 vCPUs (AMD EPYC).", "r²SCAN+rVV10 potentials and edges of a bulk crystal in our DFT code (12 atoms): 6 s on 16 vCPUs (AMD EPYC).", "HSE06 band edges of a bulk crystal in our DFT code (12 atoms): 11 s on 16 vCPUs (Intel Xeon).", "r²SCAN+rVV10 relaxation of a slab in our DFT code, 5 runs (24 to 72 atoms): 22 to 296 s each on 16 vCPUs (Intel Xeon).", "r²SCAN+rVV10 single point of a slab in our DFT code, 5 runs (24 to 72 atoms): 50 to 366 s each on 16 vCPUs (Intel Xeon)."]}